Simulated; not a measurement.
{"reaction": "Ru(acac)2(CO)2 + CH3 → Ru(CH3C(O)CHC(CH2)O)(acac)(CO)2 + CH4", "what": "Abstraction in the gas: CH3 takes H from C.", "abbreviations": {"acac": "acetylacetonate, C5H7O2"}, "about": "One reaction of two uncharged molecules in the gas. The first is a precursor for atomic layer or chemical vapour deposition, a fragment of one or the product of its earlier exchanges, and the other a co-reactant, etchant, by-product or radical that it may meet. Such reactions run where doses overlap, and are only analogues of those on a surface. The reaction was listed by rule, so the same pair may react faster in another way, and its molecules may never have been made. Each is taken as a monomer, though some, such as BH3 and many of Al's, dimerise. Formulas show which atoms are joined, and no multiple bonds.", "method": {"program": "PySCF 2.15.1, in Gaussian basis sets with density fitting. Elements beyond Kr have scalar-relativistic core potentials, and lighter ones no relativity.", "search": "The learned potential OrbMol-v2 searched each molecule's shapes, conformers and spins. It sought the path from random guesses with the bonds half made, and by drawing the free molecules together, and followed each saddle down on both sides. Isomers of one complex are taken to interconvert freely.", "structures": "The lowest few forms of each molecule and the lowest path's saddles were relaxed in ωB97X-D3(BJ), in def2-TZVP with def2-SVP on C and H. So were that path's intermediates, and the reactants' complex and the deepest one where the potential binds them by over 34 kJ/mol, in one whole spin. That functional also gave the harmonic vibrations (by finite differences), the dipoles, the Mayer bond orders and the Hirshfeld charges, whose free atoms are spherical, spin-restricted Hartree–Fock ones.", "energies": "Single points on those structures in def2-TZVPD, with no counterpoise correction. ωB97M-V is the main method, and each molecule has the spin that is lowest in it. Open shells are unrestricted, and so is a singlet saddle, pair's complex or molecule with a partly filled d shell, where ωB97X-D3(BJ) finds that lower. Those states were tested for stability only in that functional, from which the others start. The d⁰ molecules of Cr, Ru and Os were tested too, unless a doubt says otherwise, but are taken as open shells only where all four functionals prefer that by 8 kJ/mol or more, since exact exchange favours it. Other singlet molecules are restricted and untested. r²SCAN has no exact exchange, and usually puts barriers too low. Spin–orbit coupling is left out, but for the levels of free O, OH and halogen atoms, which are from separate first-order PBE0 runs in our DFT code.", "thermal_terms": "Ideal gases at 1 bar, of rigid rotors with unscaled harmonic vibrations, each in one conformer. The entropy of modes under about 100 cm⁻¹ is damped by Grimme's formula. All the methods share these terms.", "rates": "Transition-state theory from the free reactants over each saddle, with Eckart's tunnelling. That is in series with their meeting, as hard spheres 5 Å across, and with the products' parting, by detailed balance with such a meeting (or for a single product, with its falling apart at kT/h). They're forward rates, in the limit of high pressure, with any complex in a steady state. An error of 10 kJ/mol changes one eightfold at 300 °C. The shared entropies' error can be tenfold too, and isn't in the spread."}, "known_errors": ["Against measurements on small molecules, ωB97M-V missed three of our five marks. Its reaction enthalpies are off by 7 kJ/mol on average (8%) in 27 cases with no transition metal, which passed, and by 20 (24%) in 14 with one, which missed. Its 16 rates of abstraction are off threefold on average, which passed. Its 12 other rates are off twentyfold, and their changes between like cases by 106%, which missed. The worst are its only two of transition metals: Ti(NMe2)4 with NH3 is ten million times too slow, for no known reason, and Fe(CO)4 with H2, which changes spin, 20,000 times too fast. Its 20 activation energies are off by 7 kJ/mol (42%), which missed. In that order CCSD(T), which lacks that Ti case, is off by 6%, 16%, elevenfold, eightfold and 21%. Four more cases have no calculated rate. Nearly all the rates are of silanes and germanes, and none is of Mo, W, Ru, Rh or Ir, nor of an exchange between centres, a silylation, an addition to an oxo or a transfer of O.", "In 47 random cases with a rate, most of them small, a separate search from other random starts gave one over ten times higher in 1 (2%), by 300,000 times, and over ten times lower in 2.", "DFT refines only the potential's lowest saddle for a stage, unless that fails. "], "molecules": {"Ru(acac)2(CO)2": {"spin": "singlet", "reacting_bonds": ["C–H 1.10 Å, order 0.96"], "charges_e": ["Ru +0.45", "C -0.11"], "dipole_D": 2.99, "symmetry_number": 2}, "CH3": {"spin": "doublet", "dipole_D": 0.0, "symmetry_number": 6}, "Ru(CH3C(O)CHC(CH2)O)(acac)(CO)2": {"spin": "doublet", "charges_e": ["Ru +0.45"], "dipole_D": 3.26, "symmetry_number": 1}, "CH4": {"spin": "singlet", "reacting_bonds": ["C–H 1.10 Å, order 1.00"], "dipole_D": 0.0, "symmetry_number": 12}}, "reaction_enthalpy_at_298_K_kJ_mol": {"ωB97M-V": -42.4, "PW6B95-D3(BJ)": -51.1, "PBE0-D3(BJ)": -45.9, "r²SCAN-D4": -47.8, "range": "8.7 kJ/mol, 19% of their mean size", "signs": "agree"}, "of_which_zero_point_kJ_mol": 4.8, "reaction_entropy_at_298_K_J_mol_K": -7.0, "ωB97M-V_reaction_free_energy_at_1_bar_kJ_mol": {"100 °C": -40.0, "200 °C": -39.5, "300 °C": -38.9, "400 °C": -38.3}, "paths": [{"whole_spin": "doublet", "tries": 224, "path": "The lowest found. A lower one may exist.", "stages": [{"saddle_between": "the reactants' complex and the products' complex, by descents on the potential, whose saddle is like this one", "imaginary_mode_cm-1": "1695i", "enthalpy_over_the_free_reactants_at_298_K_kJ_mol": {"ωB97M-V": 37.2, "PW6B95-D3(BJ)": 26.4, "PBE0-D3(BJ)": 21.1, "r²SCAN-D4": 19.6, "range": "17.6 kJ/mol, 67% of their mean size", "signs": "agree"}, "of_which_zero_point_kJ_mol": -1.7, "entropy_at_298_K_J_mol_K": -141.3, "parting": ["C–H 1.30 Å, order 0.56"], "forming": ["C–H 1.40 Å, order 0.49"], "charge_on_the_first_reactants_atoms_e": -0.02, "spin_on_them": 0.46, "structure_Å": "Ru 0.00 0.00 0.00; C 1.07 1.73 3.83; H 0.86 2.70 4.30; H 2.16 1.56 3.81; H 0.63 0.93 4.44; C 0.53 1.63 2.43; O 0.73 0.51 1.86; C -0.14 2.73 1.86; H -0.23 3.62 2.49; C -0.68 2.81 0.57; C -1.35 4.10 0.14; H -0.89 4.46 -0.79; H -1.30 4.88 0.90; H -2.41 3.88 -0.09; O -0.68 1.91 -0.32; C 0.82 -3.76 1.86; H 1.61 -3.21 2.73; H 0.26 -4.52 2.41; H 1.51 -4.16 1.11; C 0.03 -2.59 1.39; O 0.62 -1.88 0.51; C -1.22 -2.34 1.99; H -1.58 -3.09 2.70; C -2.04 -1.23 1.76; C -3.38 -1.14 2.46; H -3.42 -0.20 3.04; H -4.18 -1.09 1.71; H -3.56 -1.99 3.13; O -1.79 -0.24 1.00; C 1.65 0.35 -0.83; O 2.66 0.56 -1.31; C -0.75 -0.58 -1.62; O -1.23 -0.93 -2.60; C 2.40 -2.43 3.59; H 2.13 -1.42 3.25; H 3.43 -2.73 3.37; H 2.05 -2.69 4.59"}], "lowest_complexes_found": [{"what": "the reactants' complex", "enthalpy_over_the_free_reactants_at_298_K_kJ_mol": {"ωB97M-V": -7.3, "PW6B95-D3(BJ)": -6.5, "PBE0-D3(BJ)": -8.2, "r²SCAN-D4": -6.4, "range": "1.8 kJ/mol, of values near zero", "signs": "agree"}, "entropy_at_298_K_J_mol_K": -94.8, "parting": ["C–H 1.10 Å, order 0.94"], "forming": ["C–H 2.74 Å, order 0.03"], "charge_on_the_first_reactants_atoms_e": 0.01, "spin_on_them": 0.04}]}], "rates": {"°C": [100, 200, 300, 400], "log10_rate_constant_cm3_per_molecule_and_s": {"ωB97M-V": [-18.2, -17.3, -16.6, -16.1], "PW6B95-D3(BJ)": [-16.7, -16.1, -15.7, -15.3], "PBE0-D3(BJ)": [-16.0, -15.6, -15.2, -14.9], "r²SCAN-D4": [-15.8, -15.4, -15.1, -14.8], "range": [2.4, 1.9, 1.5, 1.3]}, "ωB97M-V_log10_chance_per_collision": [-8.9, -8.1, -7.5, -7.0], "ωB97M-V_limited_at_300_°C_by": "a saddle", "ωB97M-V_tunnelling_factor_at_the_highest_saddle": [8.1, 3.4, 2.3, 1.8]}, "run_times": ["search over shapes, conformers and spins, with the learned potential OrbMol-v2, 2 runs (32 to 33 atoms): 303 to 311 s each on 16 vCPUs (AMD EPYC).", "ωB97X-D3(BJ) relaxations and vibrations, and single points in four functionals, in PySCF, 2 runs (32 to 33 atoms): 7,561 to 8,646 s each on 32 vCPUs (AMD EPYC).", "search over shapes, conformers and spins, with the learned potential OrbMol-v2, 2 runs (4 to 5 atoms): 9 to 13 s each on 4 vCPUs (AMD EPYC, Intel Xeon).", "ωB97X-D3(BJ) relaxations and vibrations, and single points in four functionals, in PySCF, 2 runs (4 to 5 atoms): 15 to 17 s each on 4 vCPUs (AMD EPYC).", "search for a reaction's path, with the learned potential OrbMol-v2, 2 runs (37 atoms): 1,436 to 2,180 s each on 16 vCPUs (AMD EPYC).", "ωB97X-D3(BJ) saddle search and vibrations, and single points in four functionals, in PySCF (37 atoms): 10,565 s on 32 vCPUs (AMD EPYC).", "ωB97X-D3(BJ) relaxation of a complex, its vibrations, and single points in four functionals, in PySCF (37 atoms): 16,343 s on 32 vCPUs (AMD EPYC)."]}